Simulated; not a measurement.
{"series": "Wet etching by H₃O⁺ (hydrolysis), with 3 further water molecules: Si–F, with OH or OSiH₃ on the centre", "what_changes": "the number of OSiH₃ groups on the centre", "about": "These values are gathered from the members' own records, and the series may have further members that aren't given here. A pair of members is compared in the methods that have both. The methods disagree on it if two put it in opposite orders, each by more than any stated margin, and it's otherwise too close to tell if one is within that margin. Signs are counted likewise. A percentage is null where the mean size is within the margin. Agreement between methods doesn't show that they're right.", "quantities": [{"quantity": "the free-energy barrier at 25 °C, in kJ/mol, as the largest rise from the separate reactants, their complex or an intermediate", "methods_and_checks": ["Each cluster is a free molecule, whose name gives the bond that breaks after a dash, or as atoms 1 and 2 of its SMILES, and one step's rate isn't a film's etch rate. The functionals' values are def2-TZVPD single points by PySCF 2.15.1, in SMD water unless another continuum is named, on B3LYP-D4's structures, which a learned potential proposed, and with B3LYP-D4's vibrations. Any CCSD(T) is Psi4 1.11's DLPNO, with MP2's correction to the basis limit and ωB97M-V's solvation. The separate reactants are the cluster alone, and the etchant with its waters, each at 1 mol/L but for water, which is pure. Every method's barrier is along the path whose top is the lowest found by ωB97M-V, though it may start from a minimum beside that path, and every method's highest free energy is on that same path, which needn't be the lowest by the other methods. These calculations missed their check against measurements. ωB97M-V's barriers are 13 kJ/mol (17%) off on average for molecules in water, and order 49 of 53 clearly different pairs rightly, but its differences are about as far off as the measured ones are large. Against films' etch rates it's 27 kJ/mol (30%) off for Si, Ge and their compounds, and 44 (54%) too low for metals' oxides. It orders only 24 of 35 clear pairs of films rightly, and wrongly makes nitride faster than silica in dilute HF, and Ge slower than Si in H₂O₂.", "H₃O⁺ has to stay beside the bond, and one of its own few waters attacks, so its barrier is probably higher than in a bath. ", "Water's own path also runs in such a bath, so a barrier above water's doesn't mean that this etchant slows the step."], "members": [{"member": "Si(OH)₃–F", "note": "Associative.", "PBE0-D3(BJ)": 96.8, "r²SCAN-D4": 90.5, "LC-ωPBE-D3(BJ)": 98.3, "CCSD(T)": 109.3, "ωB97M-V in C-PCM": 103.9}, {"member": "Si(OSiH₃)(OH)₂–F", "note": "Associative.", "PBE0-D3(BJ)": 100.9, "r²SCAN-D4": 92.9, "LC-ωPBE-D3(BJ)": 103.2, "CCSD(T)": 112.6, "ωB97M-V in C-PCM": 114.0}, {"member": "Si(OSiH₃)₂(OH)–F", "note": "Associative.", "PBE0-D3(BJ)": 94.7, "r²SCAN-D4": 86.6, "LC-ωPBE-D3(BJ)": 92.3, "ωB97M-V in C-PCM": 95.3}, {"member": "Si(OSiH₃)₃–F", "note": "Associative.", "PBE0-D3(BJ)": 109.4, "r²SCAN-D4": 103.1, "LC-ωPBE-D3(BJ)": 107.2, "CCSD(T)": 123.7, "ωB97M-V in C-PCM": 120.4}]}, {"quantity": "the path's highest free energy above the separate reactants at 25 °C, in kJ/mol", "methods_and_checks": ["Each cluster is a free molecule, whose name gives the bond that breaks after a dash, or as atoms 1 and 2 of its SMILES, and one step's rate isn't a film's etch rate. The functionals' values are def2-TZVPD single points by PySCF 2.15.1, in SMD water unless another continuum is named, on B3LYP-D4's structures, which a learned potential proposed, and with B3LYP-D4's vibrations. Any CCSD(T) is Psi4 1.11's DLPNO, with MP2's correction to the basis limit and ωB97M-V's solvation. The separate reactants are the cluster alone, and the etchant with its waters, each at 1 mol/L but for water, which is pure. Every method's barrier is along the path whose top is the lowest found by ωB97M-V, though it may start from a minimum beside that path, and every method's highest free energy is on that same path, which needn't be the lowest by the other methods. These calculations missed their check against measurements. ωB97M-V's barriers are 13 kJ/mol (17%) off on average for molecules in water, and order 49 of 53 clearly different pairs rightly, but its differences are about as far off as the measured ones are large. Against films' etch rates it's 27 kJ/mol (30%) off for Si, Ge and their compounds, and 44 (54%) too low for metals' oxides. It orders only 24 of 35 clear pairs of films rightly, and wrongly makes nitride faster than silica in dilute HF, and Ge slower than Si in H₂O₂.", "H₃O⁺ has to stay beside the bond, and one of its own few waters attacks, so its barrier is probably higher than in a bath. ", "Water's own path also runs in such a bath, so a barrier above water's doesn't mean that this etchant slows the step."], "members": [{"member": "Si(OH)₃–F", "PBE0-D3(BJ)": 96.8, "r²SCAN-D4": 90.5, "LC-ωPBE-D3(BJ)": 98.3, "CCSD(T)": 109.3, "ωB97M-V in C-PCM": 103.9}, {"member": "Si(OSiH₃)(OH)₂–F", "PBE0-D3(BJ)": 100.9, "r²SCAN-D4": 92.9, "LC-ωPBE-D3(BJ)": 103.2, "CCSD(T)": 112.6, "ωB97M-V in C-PCM": 114.0}, {"member": "Si(OSiH₃)₂(OH)–F", "PBE0-D3(BJ)": 94.7, "r²SCAN-D4": 86.6, "LC-ωPBE-D3(BJ)": 92.3, "ωB97M-V in C-PCM": 95.3}, {"member": "Si(OSiH₃)₃–F", "PBE0-D3(BJ)": 109.4, "r²SCAN-D4": 103.1, "LC-ωPBE-D3(BJ)": 107.2, "CCSD(T)": 123.7, "ωB97M-V in C-PCM": 120.4}]}]}